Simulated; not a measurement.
{"property": "local vibrational modes of a defect", "host": "zinc-blende ZnTe", "formula": "ZnTe", "defect": "Al on a site of Zn paired with a vacancy of Zn", "symbol": "Al_Zn–v_Zn", "charge": "-1", "space_group_of_the_host": "F-43m", "series": ["Local modes of Al on a site of Zn paired with another defect, in zinc-blende ZnTe", "Local modes of Al_Zn–v_Zn in zinc-blende ZnTe, by charge", "Local modes of Al_Zn–v_Zn(-1) across hosts"], "method": "Every value is calculated by DFT, and not measured, in the plane-wave PAW program VASP 6.6.1, and is in the meta-GGA r²SCAN unless it's under another method's name. The cell has 64 sites, on the lattice of r²SCAN in our DFT code, with a shifted 2×2×2 k-mesh, a cutoff of 500 eV and the PAW files Al, Te_GW and Zn_GW. Its charge has a uniform background, and its forces no correction for that. Each run began with a rough one in PBEsol, from neutral atoms, whose mismatch in charge can set off a BRMIX warning there. The form and spin that it starts from were the lowest at this charge in HSE06, in a search of many sites, shapes and spins in our DFT code, on an earlier build, in which this charge is stable for some Fermi levels. That leaves out states whose carrier spreads into the host's bands. Such a search misses a lower form in about 4% of cases. r²SCAN relaxed that start, and moved the light atom (Al#1) by ±0.02 Å along three axes. The other force constants began as the perfect supercell's in r²SCAN, with guessed springs for new bonds. Those that a local mode needs were then calculated, by further moves along it, until at least 95% of it lay along calculated moves. That analysis is by our own code. To compare methods, r²SCAN, the screened hybrid HSE06 and the GGAs PBEsol and RPBE were each set to relax the defect in a cell of 64 sites with one k-point, and to move it there along the highest of those modes, up to three (only the highest of a degenerate set), allowing for a small change in their shape. All keep that one lattice. Each method's own would change its values. There is no dispersion term, spin–orbit coupling, temperature or zero-point expansion of the lattice.", "lab_check": "For modes of heavier atoms, r²SCAN passed a check against 45 measured lines in semiconductors, with none in an oxide. It found no mode for one. Its harmonic values of the rest were 2.0% off on average and 9% at worst, and its changes between defects in one host were 8% off, with the right sign in 269 of the 270 that were over 3%. HSE06 was about 2% off, and PBEsol and RPBE 3 to 4% too low. Over both H and heavier atoms, 45 isotope shifts were 4.6% off. Most of the measured lines were read in abstracts, reviews and tables, and no mode in a gap of the host's bands was among them.", "known_error": "No larger cell was tried in this host. In silicon, a cell of this size with this k-mesh mostly gave wavenumbers up to 3% lower than one of 216 sites, and another structure for H beside Pt or Ag. Harder PAW files at 950 eV changed 115 defects' modes by 0.5% on average and 7% at most. Moving every atom changed three defects' by at most 0.2%. A mode near a band's edge can count as local in one cell and not in another, and one can be missed if it's weakly localised, above all in a gap, or if it lies mostly on a displaced neighbour. Under 1,000 cm⁻¹ HSE06's values, which come from its forces, are now and then rough. ", "definitions": "A local mode here lies outside the perfect crystal's phonon bands (over 1% above their top, or in a gap and 2.5% clear of them), and has at least 30% of its kinetic energy on the light atoms and their neighbours. The defect's other atoms may have modes of their own, which are given apart, and only where they were calculated and lie over 2% above the bands. The point group is that of the atoms within about 3 Å of the defect, to 0.05 Å. Modes that it makes degenerate are given as one, at their mean, since the cell's shape and its k-points can split them, and can lower the point group too. Wavenumbers are harmonic unless they're called anharmonic, and are for each element's commonest isotope. Whether a mode shows in infrared absorption or Raman scattering isn't calculated. A light atom's force constants and own wavenumbers are with every other atom held, along its three principal axes, and aren't lines of a spectrum. Its quartiles are those of the wavenumbers among which its kinetic energy along that axis is shared once all atoms move. Inside the host's bands these are rough, since they rest mostly on the perfect crystal's force constants, and are no sharp lines. A small v is a vacancy.", "structure_in_r²SCAN": {"shape": "One Al lies on a 4-fold site of Zn, with 4 Te at 2.60 to 2.67 Å. A 4-fold site of Zn is empty, 4.28 Å from the Al.", "point_group": "Cs", "atoms_Å": {"Al#1": "0.000 0.000 0.000", "Te#2": "1.558 1.556 1.374", "Te#3": "-1.568 -1.569 1.466", "Te#4": "1.498 -1.540 -1.582", "Te#5": "-1.538 1.499 -1.583"}, "largest_force_left_eV/Å": 0.003}, "electrons_in_r²SCAN": {"net_spin_μB": 0, "least_gap_within_one_spin_at_the_k_point_eV": 2.26, "energies_of_other_net_spins_above_it_unrelaxed_with_64_sites_and_one_k_point_eV": {"2 μB": 2.29}}, "top_of_the_host's_phonon_bands_in_r²SCAN": "204 cm⁻¹, from the force constants of a perfect cell of 216 sites. Those lack the long-range field of the longest longitudinal optical waves, which may lie higher, or in a gap. Without that field a gap among the optical bands can also close, and a mode in it then isn't listed.", "local_modes": [{"r²SCAN_wavenumber_cm⁻¹": 326, "degeneracy": 1, "lies": "60% above the host's phonon bands", "motion": "It mainly stretches Te#2–Al#1.", "shares_of_its_kinetic_energy": {"Al#1": 0.88, "Te#2": 0.08}, "moves_for_a_longest_of_1": {"Al#1": "-0.66 -0.65 -0.38", "Te#2": "0.09 0.09 0.06", "Te#3": "0.04 0.04 -0.02"}, "changes_of_bonds_with_those_moves": {"Al#1–Te#2": 1.12, "Al#1–Te#3": -0.62, "Al#1–Te#5": -0.26, "Al#1–Te#4": -0.26}, "direction_of_Al#1's_move": "13° from a ⟨111⟩ direction", "by_method_with_64_sites_and_one_k_point_cm⁻¹": {"r²SCAN": 327, "HSE06": 334, "PBEsol": 315, "RPBE": 327}, "methods'_range_as_%_of_their_mean": 6.0}, {"r²SCAN_wavenumber_cm⁻¹": 291, "degeneracy": 1, "lies": "43% above the host's phonon bands", "shares_of_its_kinetic_energy": {"Al#1": 0.88, "Te#3": 0.05, "Te#5": 0.02, "Te#4": 0.02}, "moves_for_a_longest_of_1": {"Al#1": "0.25 0.28 -0.93", "Te#3": "-0.06 -0.06 0.07", "Te#4": "-0.04 0.03 0.05", "Te#5": "0.03 -0.04 0.05"}, "changes_of_bonds_with_those_moves": {"Al#1–Te#2": 0.19, "Al#1–Te#3": 0.94, "Al#1–Te#5": -0.64, "Al#1–Te#4": -0.6}, "direction_of_Al#1's_move": "22° from a ⟨100⟩ direction", "by_method_with_64_sites_and_one_k_point_cm⁻¹": {"r²SCAN": 293, "HSE06": 298, "PBEsol": 282, "RPBE": 293}, "methods'_range_as_%_of_their_mean": 5.6}, {"r²SCAN_wavenumber_cm⁻¹": 289, "degeneracy": 1, "lies": "42% above the host's phonon bands", "shares_of_its_kinetic_energy": {"Al#1": 0.88, "Te#4": 0.05, "Te#5": 0.04}, "moves_for_a_longest_of_1": {"Al#1": "-0.71 0.70 0.02", "Te#4": "0.06 -0.06 -0.05", "Te#5": "0.06 -0.06 0.05"}, "changes_of_bonds_with_those_moves": {"Al#1–Te#5": -0.9, "Al#1–Te#4": 0.92}, "direction_of_Al#1's_move": "1° from a ⟨110⟩ direction", "by_method_with_64_sites_and_one_k_point_cm⁻¹": {"r²SCAN": 289, "HSE06": 296, "PBEsol": 278, "RPBE": 291}, "methods'_range_as_%_of_their_mean": 6.0}], "light_atoms_in_r²SCAN": [{"atom": "Al#1", "neighbours_Å": {"Te#2": 2.595, "Te#3": 2.659, "Te#5": 2.668, "Te#4": 2.668}, "principal_axes": [{"axis": "-0.65 -0.65 -0.39", "force_constant_eV/Å²": 9.39, "own_wavenumber_cm⁻¹": 308, "quartiles_cm⁻¹": [330, 330, 330]}, {"axis": "-0.26 -0.29 0.92", "force_constant_eV/Å²": 7.47, "own_wavenumber_cm⁻¹": 274, "quartiles_cm⁻¹": [290, 290, 290]}, {"axis": "-0.71 0.70 0.02", "force_constant_eV/Å²": 7.35, "own_wavenumber_cm⁻¹": 272, "quartiles_cm⁻¹": [290, 290, 290]}]}], "bonds_by_method_with_64_sites_and_one_k_point_Å": {"mean from Al#1 to Te#2, Te#3, Te#5 and Te#4": {"r²SCAN": 2.646, "HSE06": 2.636, "PBEsol": 2.66, "RPBE": 2.646}}, "host_crystal": {"primitive_cell_Å": ["3.0570 -3.0570 0.0000", "-3.0570 0.0000 -3.0570", "3.0570 3.0570 0.0000"], "supercell_matrices": {"64 sites": [[-2, -4, -2], [-2, 0, 2], [-2, 0, -2]]}}, "run_times": ["r²SCAN relaxation, force constants and local modes, in VASP, in the small cell, on a 2×2×2 k-mesh (63 atoms): 4,540 s on 32 vCPUs (AMD EPYC).", "r²SCAN relaxation and displacements, in VASP, in the small cell (63 atoms): 1,291 s on 16 vCPUs (Intel Xeon).", "HSE06 relaxation and displacements, in VASP, in the small cell (63 atoms): 2,815 s on 32 vCPUs (AMD EPYC).", "PBEsol relaxation and displacements, in VASP, in the small cell (63 atoms): 750 s on 16 vCPUs (AMD EPYC).", "RPBE relaxation and displacements, in VASP, in the small cell (63 atoms): 603 s on 16 vCPUs (Intel Xeon).", "r²SCAN single point at another spin, in VASP, in the small cell (63 atoms): 156 s on 32 vCPUs (Intel Xeon)."]}